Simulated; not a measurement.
{"reaction": "Cu(P(CH3)3)Cp + NH2 → Cu(P(CH2)(CH3)2)Cp + NH3", "what": "Abstraction in the gas: NH2 takes H from C.", "abbreviations": {"Cp": "cyclopentadienyl, C5H5"}, "about": "One reaction of two uncharged molecules in the gas. The first is a precursor for atomic layer or chemical vapour deposition, a fragment of one or the product of its earlier exchanges, and the other a co-reactant, etchant, by-product or radical that it may meet. Such reactions run where doses overlap, and are only analogues of those on a surface. The reaction was listed by rule, so the same pair may react faster in another way, and its molecules may never have been made. Each is taken as a monomer, though some, such as BH3 and many of Al's, dimerise. Formulas show which atoms are joined, and no multiple bonds.", "method": {"program": "PySCF 2.15.1, in Gaussian basis sets with density fitting. Elements beyond Kr have scalar-relativistic core potentials, and lighter ones no relativity.", "search": "The learned potential OrbMol-v2 searched each molecule's shapes, conformers and spins. It sought the path from random guesses with the bonds half made, and by drawing the free molecules together, and followed each saddle down on both sides. Isomers of one complex are taken to interconvert freely.", "structures": "The lowest few forms of each molecule and the lowest path's saddles were relaxed in ωB97X-D3(BJ), in def2-TZVP with def2-SVP on C and H. So were that path's intermediates, and the reactants' complex and the deepest one where the potential binds them by over 34 kJ/mol, in one whole spin. That functional also gave the harmonic vibrations (by finite differences), the dipoles, the Mayer bond orders and the Hirshfeld charges, whose free atoms are spherical, spin-restricted Hartree–Fock ones.", "energies": "Single points on those structures in def2-TZVPD, with no counterpoise correction. ωB97M-V is the main method, and each molecule has the spin that is lowest in it. Open shells are unrestricted, and so is a singlet saddle, pair's complex or molecule with a partly filled d shell, where ωB97X-D3(BJ) finds that lower. Those states were tested for stability only in that functional, from which the others start. The d⁰ molecules of Cr, Ru and Os were tested too, unless a doubt says otherwise, but are taken as open shells only where all four functionals prefer that by 8 kJ/mol or more, since exact exchange favours it. Other singlet molecules are restricted and untested. r²SCAN has no exact exchange, and usually puts barriers too low. Spin–orbit coupling is left out, but for the levels of free O, OH and halogen atoms, which are from separate first-order PBE0 runs in our DFT code.", "thermal_terms": "Ideal gases at 1 bar, of rigid rotors with unscaled harmonic vibrations, each in one conformer. The entropy of modes under about 100 cm⁻¹ is damped by Grimme's formula. All the methods share these terms.", "rates": "Transition-state theory from the free reactants over each saddle, with Eckart's tunnelling. That is in series with their meeting, as hard spheres 5 Å across, and with the products' parting, by detailed balance with such a meeting (or for a single product, with its falling apart at kT/h). They're forward rates, in the limit of high pressure, with any complex in a steady state. An error of 10 kJ/mol changes one eightfold at 300 °C. The shared entropies' error can be tenfold too, and isn't in the spread."}, "known_errors": ["Against measurements on small molecules, ωB97M-V missed three of our five marks. Its reaction enthalpies are off by 7 kJ/mol on average (8%) in 27 cases with no transition metal, which passed, and by 20 (24%) in 14 with one, which missed. Its 16 rates of abstraction are off threefold on average, which passed. Its 12 other rates are off twentyfold, and their changes between like cases by 106%, which missed. The worst are its only two of transition metals: Ti(NMe2)4 with NH3 is ten million times too slow, for no known reason, and Fe(CO)4 with H2, which changes spin, 20,000 times too fast. Its 20 activation energies are off by 7 kJ/mol (42%), which missed. In that order CCSD(T), which lacks that Ti case, is off by 6%, 16%, elevenfold, eightfold and 21%. Four more cases have no calculated rate. Nearly all the rates are of silanes and germanes, and none is of Mo, W, Ru, Rh or Ir, nor of an exchange between centres, a silylation, an addition to an oxo or a transfer of O.", "In 47 random cases with a rate, most of them small, a separate search from other random starts gave one over ten times higher in 1 (2%), by 300,000 times, and over ten times lower in 2.", "DFT refines only the potential's lowest saddle for a stage, unless that fails. "], "molecules": {"Cu(P(CH3)3)Cp": {"spin": "singlet", "reacting_bonds": ["C–H 1.10 Å, order 0.94"], "charges_e": ["Cu +0.28", "C -0.17"], "dipole_D": 5.79, "symmetry_number": 1}, "NH2": {"spin": "doublet", "dipole_D": 1.95, "symmetry_number": 2}, "Cu(P(CH2)(CH3)2)Cp": {"spin": "doublet", "charges_e": ["Cu +0.28"], "dipole_D": 5.28, "symmetry_number": 1}, "NH3": {"spin": "singlet", "reacting_bonds": ["N–H 1.01 Å, order 1.00"], "charges_e": ["N -0.33"], "dipole_D": 1.7, "symmetry_number": 3}}, "reaction_enthalpy_at_298_K_kJ_mol": {"ωB97M-V": -25.5, "PW6B95-D3(BJ)": -30.8, "PBE0-D3(BJ)": -30.2, "r²SCAN-D4": -34.4, "range": "8.9 kJ/mol, 29% of their mean size", "signs": "agree"}, "of_which_zero_point_kJ_mol": 3.0, "ωB97M-V_reaction_free_energy_at_1_bar_kJ_mol": {"100 °C": -30.3, "200 °C": -31.7, "300 °C": -33.1, "400 °C": -34.5}, "paths": [{"whole_spin": "doublet", "tries": 336, "path": "The lowest found. A lower one may exist.", "stages": [{"saddle_between": "the reactants' complex and the products' complex, by descents on the potential, whose saddle is like this one", "imaginary_mode_cm-1": "1095i", "enthalpy_over_the_free_reactants_at_298_K_kJ_mol": {"ωB97M-V": -7.2, "PW6B95-D3(BJ)": -15.8, "PBE0-D3(BJ)": -29.2, "r²SCAN-D4": -34.7, "range": "27.5 kJ/mol, 127% of their mean size", "signs": "agree"}, "of_which_zero_point_kJ_mol": 2.8, "entropy_at_298_K_J_mol_K": -156.5, "parting": ["C–H 1.51 Å, order 0.50"], "forming": ["N–H 1.25 Å, order 0.49"], "other_bonds_between_the_two": ["Cu–N 1.99 Å, order 0.61"], "charge_on_the_first_reactants_atoms_e": 0.12, "spin_on_them": 0.89, "structure_Å": "Cu 0.00 0.00 0.00; C 3.10 1.17 -1.21; H 3.61 1.73 -2.02; H 3.52 0.16 -1.17; H 3.29 1.66 -0.25; P 1.31 1.06 -1.53; C 0.83 0.30 -3.04; H 1.34 -0.67 -3.17; H -0.48 -0.14 -2.42; H 0.94 0.94 -3.93; C 0.80 2.80 -1.66; H 1.01 3.33 -0.71; H -0.27 2.85 -1.86; H 1.34 3.30 -2.48; C 1.27 -0.31 1.84; H 2.36 -0.36 1.78; C 0.38 -1.40 1.76; H 0.65 -2.45 1.63; C -0.95 -0.89 1.86; H -1.87 -1.47 1.83; C -0.87 0.53 2.05; H -1.72 1.21 2.18; C 0.49 0.89 2.02; H 0.90 1.90 2.13; N -1.23 -0.50 -1.49; H -2.11 0.00 -1.47; H -1.45 -1.49 -1.51"}], "lowest_complexes_found": [{"what": "the reactants' complex", "enthalpy_over_the_free_reactants_at_298_K_kJ_mol": {"ωB97M-V": -86.5, "PW6B95-D3(BJ)": -92.0, "PBE0-D3(BJ)": -93.7, "r²SCAN-D4": -99.5, "range": "13.0 kJ/mol, 14% of their mean size", "signs": "agree"}, "entropy_at_298_K_J_mol_K": -132.0, "parting": ["C–H 1.10 Å, order 0.93"], "forming": ["N–H 2.67 Å, order 0.00"], "other_bonds_between_the_two": ["Cu–N 1.94 Å, order 0.81"], "charge_on_the_first_reactants_atoms_e": 0.35, "spin_on_them": 0.81}]}], "rates": {"°C": [100, 200, 300, 400], "log10_rate_constant_cm3_per_molecule_and_s": {"ωB97M-V": [-13.6, -13.6, -13.6, -13.6], "PW6B95-D3(BJ)": [-12.4, -12.7, -12.8, -12.9], "PBE0-D3(BJ)": [-10.5, -11.2, -11.6, -11.9], "r²SCAN-D4": [-9.9, -10.6, -11.1, -11.4], "range": [3.7, 3.0, 2.5, 2.2]}, "ωB97M-V_log10_chance_per_collision": [-4.4, -4.4, -4.5, -4.5], "ωB97M-V_limited_at_300_°C_by": "a saddle", "ωB97M-V_tunnelling_factor_at_the_highest_saddle": [1.0, 1.0, 1.0, 1.0]}, "doubts": ["Some of these results are doubtful; see the notes after them."], "notes_on_the_results": {"doubts": ["Its highest saddle lies below the free reactants in electronic energy, where transition-state theory overstates the rate. No barrier was sought on the way into the complex before it."]}, "run_times": ["search over shapes, conformers and spins, with the learned potential OrbMol-v2, 4 runs (3 to 24 atoms): 9 to 91 s each on 4 vCPUs (AMD EPYC).", "ωB97X-D3(BJ) relaxations and vibrations, and single points in four functionals, in PySCF, 2 runs (23 to 24 atoms): 1,854 to 3,212 s each on 8 vCPUs (AMD EPYC).", "ωB97X-D3(BJ) relaxations and vibrations, and single points in four functionals, in PySCF, 2 runs (3 to 4 atoms): 12 to 16 s each on 4 vCPUs (AMD EPYC).", "search for a reaction's path, with the learned potential OrbMol-v2, 2 runs (27 atoms): 588 to 1,629 s each on 16 vCPUs (AMD EPYC, Intel Xeon).", "ωB97X-D3(BJ) saddle search and vibrations, and single points in four functionals, in PySCF (27 atoms): 3,327 s on 16 vCPUs (AMD EPYC).", "ωB97X-D3(BJ) relaxation of a complex, its vibrations, and single points in four functionals, in PySCF (27 atoms): 3,910 s on 16 vCPUs (AMD EPYC)."]}